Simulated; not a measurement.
{"series": "Adsorption of AcOH on amorphous HfO₂, beyond DFT", "what_changes": "how the surface is ended", "about": "These values are gathered from the members' own records, and the series may have further members that aren't given here. A pair of members is compared in the methods that have both. The methods disagree on it if two put it in opposite orders, each by more than any stated margin, and it's otherwise too close to tell if one is within that margin. Signs are counted likewise. A percentage is null where the mean size is within the margin. Agreement between methods doesn't show that they're right.", "quantities": [{"quantity": "adsorption energy, in eV", "methods_and_checks": ["Plane-wave PAW DFT, with one adsorbate in a periodic slab's cell. A learned potential proposed the poses, r²SCAN+rVV10 relaxed the best, and the other functionals took its lowest structure, which they relaxed again on metals and left as it was elsewhere, so another form may be lower in them. Each value is for the lowest structure found in which the adsorbate stays whole, counted from the clean slab and the free adsorbate, and is negative for binding. A member that reacted in every start, or in effect in its lowest structure, is missing. Reactions weren't searched for and no barrier was calculated, so a member with no remark on a lower product may be only metastable too. Members can also differ in their cell, as each one's coverage shows, and unlike surfaces in their slab's thickness and in how fully they're ended. The methods beyond DFT are single points on r²SCAN+rVV10's structures. The RPA takes the whole slab and PBEsol's orbitals, and rSE adds renormalised single excitations. A CCSD(T)-corrected value is RPA+rSE's on the slab, or failing that r²SCAN+rVV10's, plus CCSD(T)'s difference from it on a capped cluster."], "members": [{"member": "amorphous HfO₂ with 6.7 F per nm²", "note": "0.8 per nm²; O bonded to the surface's Hf at 2.13 Å, hydrogen-bonded, with 1 Hf–F bond of the slab opened, reaching below the outermost atoms; counted from a metastable form of the clean slab; the search also met a lower product of a reaction, at -1.80 eV in r²SCAN+rVV10; in r²SCAN+rVV10 its class is unchecked against measurements; in RPA+rSE its class is unchecked against measurements", "RPA+rSE": -1.53, "RPA": -1.46, "r²SCAN+rVV10": -1.66, "rev-vdW-DF2": -1.43, "RPBE-D3": -1.26, "HSE06-D3": -1.62, "ωB97M-V": -1.58}, {"member": "amorphous HfO₂ with 6.7 OH per nm²", "note": "0.8 per nm²; O bonded to the surface's Hf at 2.34 Å, hydrogen-bonded, reaching below the outermost atoms; in r²SCAN+rVV10 its class is unchecked against measurements; in RPA+rSE its class is unchecked against measurements", "RPA+rSE": -1.29, "RPA": -1.08, "r²SCAN+rVV10": -1.33, "rev-vdW-DF2": -1.14, "RPBE-D3": -1.01, "HSE06-D3": -1.31, "ωB97M-V": -1.32}], "agreement": {"margin": 0.05, "all methods": {"on_each_member's_sign": {"agree": 2, "disagree": 0}, "on_each_pair's_order": {"agree": 1, "disagree": 0}}, "RPA against RPA+rSE": {"on_each_member's_sign": {"agree": 2, "disagree": 0}, "on_each_pair's_order": {"agree": 1, "disagree": 0}, "mean_difference": 0.14, "mean_absolute_difference_as_percent_of_the_mean_size": 9.9, "mean_absolute_difference_in_changes_between_members_as_percent_of_their_mean_size": 58.3}, "r²SCAN+rVV10 against RPA+rSE": {"on_each_member's_sign": {"agree": 2, "disagree": 0}, "on_each_pair's_order": {"agree": 1, "disagree": 0}, "mean_difference": -0.085, "mean_absolute_difference_as_percent_of_the_mean_size": 6.0, "mean_absolute_difference_in_changes_between_members_as_percent_of_their_mean_size": 37.5}, "rev-vdW-DF2 against RPA+rSE": {"on_each_member's_sign": {"agree": 2, "disagree": 0}, "on_each_pair's_order": {"agree": 1, "disagree": 0}, "mean_difference": 0.125, "mean_absolute_difference_as_percent_of_the_mean_size": 8.9, "mean_absolute_difference_in_changes_between_members_as_percent_of_their_mean_size": 20.8}, "RPBE-D3 against RPA+rSE": {"on_each_member's_sign": {"agree": 2, "disagree": 0}, "on_each_pair's_order": {"agree": 1, "disagree": 0}, "mean_difference": 0.275, "mean_absolute_difference_as_percent_of_the_mean_size": 19.5, "mean_absolute_difference_in_changes_between_members_as_percent_of_their_mean_size": 4.2}, "HSE06-D3 against RPA+rSE": {"on_each_member's_sign": {"agree": 2, "disagree": 0}, "on_each_pair's_order": {"agree": 1, "disagree": 0}, "mean_difference": -0.055, "mean_absolute_difference_as_percent_of_the_mean_size": 3.9, "mean_absolute_difference_in_changes_between_members_as_percent_of_their_mean_size": 29.2}, "ωB97M-V against RPA+rSE": {"on_each_member's_sign": {"agree": 2, "disagree": 0}, "on_each_pair's_order": {"agree": 1, "disagree": 0}, "mean_difference": -0.04, "mean_absolute_difference_as_percent_of_the_mean_size": 2.8, "mean_absolute_difference_in_changes_between_members_as_percent_of_their_mean_size": 8.3}}}]}